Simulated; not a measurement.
{"formula": "Ag2WS4", "space_group": "P-42m", "property": "infrared spectrum", "method": {"name": "r²SCAN+rVV10, from the harmonic vibrations at Γ and the Born charges, with the response to a field in r²SCAN", "program": "dft", "known_error": "In our tests of r²SCAN on 200 measured infrared and Raman lines of 41 crystals, half of the frequencies were within 1.6% and nine in ten within 7%, soft ones worst, but no intensity was compared with a measurement."}, "notes": ["By symmetry, the optical modes are 2A1 + B1, seen in Raman spectra alone; 3B2 + 5E, seen in both Raman and infrared spectra; and 2A2, seen in neither.", "Only a few kinds of bond are examined in naming a mode's motion, so it may also stretch others.", "The lines are at their harmonic, transverse frequencies. Stability away from Γ wasn't calculated. Intensities are areas, averaged over directions and for a mole of the formula as it's written. A relative one has the largest as 100, and is null where symmetry forbids the line. Brackets give the direction of the field that is absorbed. Only the main shares of the kinetic energy are given.", "The values leave out spin–orbit coupling.", "The remaining notes are on the crystal's structure and ground state.", "r²SCAN+rVV10 puts Cu's and Ag's filled d levels too high, so such a compound's gap is typically 0.6 to 1.1 eV too narrow, and can close."], "values": {"infrared_active_lines": 8, "strongest_line_cm-1": 421, "its_intensity_km_per_mol": 396, "total_intensity_km_per_mol": 554, "highest_polar_longitudinal_frequency_cm-1": 433, "lines": [{"frequency_cm-1": 44, "symmetry": "A2", "relative_intensity": null, "raman_active": false, "kinetic_energy": "Ag 88%"}, {"frequency_cm-1": 53, "symmetry": "E (⊥ c)", "relative_intensity": 0, "raman_active": true, "kinetic_energy": "Ag 73%, S 18%"}, {"frequency_cm-1": 91, "symmetry": "B2 (∥ c)", "relative_intensity": 1, "raman_active": true, "kinetic_energy": "Ag 48%, W 43%"}, {"frequency_cm-1": 136, "symmetry": "E (⊥ c)", "relative_intensity": 0, "raman_active": true, "kinetic_energy": "Ag 67%, W 23%"}, {"frequency_cm-1": 178, "symmetry": "E (⊥ c)", "relative_intensity": 0, "raman_active": true, "kinetic_energy": "S 82%"}, {"frequency_cm-1": 193, "symmetry": "B2 (∥ c)", "relative_intensity": 1, "raman_active": true, "kinetic_energy": "S 88%"}, {"frequency_cm-1": 221, "symmetry": "A2", "relative_intensity": null, "raman_active": false, "kinetic_energy": "S 88%"}, {"frequency_cm-1": 226, "symmetry": "A1", "relative_intensity": null, "raman_active": true, "kinetic_energy": "S 100%"}, {"frequency_cm-1": 267, "symmetry": "E (⊥ c)", "relative_intensity": 2, "raman_active": true, "kinetic_energy": "S 84%"}, {"frequency_cm-1": 291, "symmetry": "B1", "relative_intensity": null, "raman_active": true, "kinetic_energy": "S 100%"}, {"frequency_cm-1": 421, "symmetry": "E (⊥ c)", "relative_intensity": 100, "raman_active": true, "kinetic_energy": "S 81%, W 18%", "motion": "stretches W–S"}, {"frequency_cm-1": 421, "symmetry": "B2 (∥ c)", "relative_intensity": 35, "raman_active": true, "kinetic_energy": "S 79%, W 21%", "motion": "stretches W–S"}, {"frequency_cm-1": 447, "symmetry": "A1", "relative_intensity": null, "raman_active": true, "kinetic_energy": "S 100%", "motion": "stretches W–S"}]}, "structure": {"cell": {"a": 5.859, "c": 5.283}, "sites": [["Ag", "2e", 0.5, 0, 0], ["W", "1a", 0, 0, 0], ["S", "4n", 0.2129, 0.2129, 0.2614]], "relaxed_in": "r²SCAN+rVV10", "starting_structure": "a guess, made by putting other elements into another crystal's structure, and relaxing or resizing it with learned potentials"}, "ground_state": {"method": "r²SCAN+rVV10", "program": "dft", "energy_above_hull_meV_per_atom": 128, "magnetic_order": "none"}, "notes_on_the_results": {"notes": ["The Born charges, as means over directions and each element's atoms, are 0.29 for Ag, 2.25 for W and −0.71 for S. A line's dipole needn't follow from the mean Born charges, since their principal values run from 1.61 to 2.57 for W and from −1.93 to 0.07 for S.", "The remaining notes are on the crystal's structure and ground state.", "Another structure of this formula, one built by analogy with a form of Cu₂WS₄, in space group I-42m, lies 21 meV per atom below the crystal."]}, "run_times": {"this_property": ["r²SCAN+rVV10 finite-difference Γ-point phonons with their ground state (7 atoms, 128 k-points): 21 s on 16 vCPUs (AMD EPYC).", "r²SCAN DFPT permittivity and Born charges with their ground state (7 atoms, 128 k-points, further k-points of its own for the field's response): 10 s on 16 vCPUs (AMD EPYC).", "Together these used 8.3 vCPU-minutes."]}}